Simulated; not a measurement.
{"material": "Fm-3m CdO(100) on Pnma Ba₃GeO(010)", "family": "junctions of semiconductors and insulators", "design": {"substrate": "Ba3GeO", "film": "CdO", "fit": 1}, "method": "One abrupt interface between two stoichiometric slabs in vacuum, at 0 K, with the film strained to the substrate. Indices are on the axes of each space group's standard setting. Each crystal was relaxed beforehand in r²SCAN+rVV10 in VASP. The learned potential PET-MAD ranked its faces and endings, and with D3 chose the arrangement, and but for magnetic metals and some other magnets set the film's thinning and inner displacements and each slab's far face, which DFT holds as they are. r²SCAN+rVV10 in our DFT code (PAW, 480 eV, dipole correction) relaxed up to 6 Å on each side of the interface, and the same atoms of each slab alone, for up to three pairs of endings. The values are those of the pair with the highest work of separation less the cost of its two cuts, which is the potential's less what the bare slabs gain in DFT. Band edges are those of the unstrained bulk crystals in HSE06, plus any spin–orbit shift from r²SCAN in VASP, lined up by the atoms' potentials in each slab's middle, and followed to the interface along any field there.", "check_against_measurements": {"summary": "The valence offsets were compared with published measurements on 103 pairs, whatever face was measured, and the conduction offsets on 40, many of them derived from measured gaps. They were 0.91 and 0.93 eV off (root mean square). Half of the valence offsets were within 0.38 eV, but 19 missed by over 1 eV, and the worst by 3.9 eV. Sorted afterwards, those with a face that is said to be made neutral by a partly filled plane, or with a warning of a field, did no better than predicting no change, and those with a gap of over 6 eV were about 1.2 eV off. The work and the dipole are unchecked. About a fifth of the library was added after this comparison: most of its magnets, ordered alloys and semimetals, every crystal of over 24 atoms, and those with Pr, Nd or a noble gas.", "properties": {"valence offset": {"bar": "missed, with a mean error in a change of 0.92 eV, against a bar of 0.35 and 1.76 for predicting no change", "least_change_taken_as_resolved": "0.95 eV"}, "conduction offset": {"bar": "missed, with a mean error in a change of 0.70 eV, against a bar of 0.35 and 1.42 for predicting no change", "least_change_taken_as_resolved": "0.95 eV"}}}, "known_limit": "Our DFT code often warns that a k-mesh, which is shifted off Γ, lacks the crystal's symmetry. For 107 bulk crystals with that warning, the HSE06 gaps were within 0.1 eV of VASP's. Its effect on the slabs is untested.", "warnings": ["Nothing tests how far the two crystals would react in time, or whether this interface could be grown. Other faces, endings or oxygen contents can give very different values."], "caution": "Some of these results are doubtful; see the notes after them.", "substrate": {"formula": "Ba3GeO", "space_group": "Pnma", "lattice_lengths_A": [7.586, 10.701, 7.507], "face": "(010)", "cells_in_the_ending": 1, "outer_planes_before_relaxing": "O, Ba₂ at 0.4 Å, Ba₂Ge₂ at 2.7 Å (the cut goes through a plane of O₂, and leaves it partly filled, with O)", "on_the_relaxed_bare_face": "each element's outermost atom lies at a depth of 0.0 Å for O, 0.1 Å for Ba and 2.3 Å for Ge", "hse06_gap_eV": 0.58, "r2scan_rvv10_gap_without_spin_orbit_coupling_eV": 0.47, "spin_orbit_coupling_included": true, "bare_ionisation_energy_eV": 1.96, "bare_electron_affinity_eV": 1.38}, "film": {"formula": "CdO", "space_group": "Fm-3m", "lattice_lengths_A": [4.706, 4.706, 4.706], "face": "(100)", "cells_in_the_ending": 1, "outer_planes_before_relaxing": "CdO, CdO at 2.4 Å", "on_the_relaxed_bare_face": "each element's outermost atom lies at a depth of 0.0 Å for O and 0.0 Å for Cd", "note": "The lattice lengths are the unstrained crystal's, and the bare levels the strained film's.", "hse06_gap_eV": 0.88, "r2scan_rvv10_gap_without_spin_orbit_coupling_eV": 0.06, "spin_orbit_coupling_included": true, "bare_ionisation_energy_eV": 5.65, "bare_electron_affinity_eV": 4.77}, "fit": "5 cells of CdO(100) on 1 of Ba₃GeO(010), with [031] along [001], in 57.0 Å² and 150 atoms; the film is strained by +2.0% and +0.9% in the plane and −1.1% along its normal", "values": {"valence_offset_eV": -1.5, "conduction_offset_eV": -1.2, "work_of_separation_J_per_m2": 1.07, "shortest_distance_across_A": 2.24, "interface_dipole_eV": 2.19, "alignment": "a broken gap (type III), with the lower conduction edge in CdO and the higher valence edge in Ba₃GeO"}, "standard_errors": {"valence_offset_eV": 0.2, "conduction_offset_eV": 0.2, "interface_dipole_eV": 0.2}, "definitions": {"valence_offset_eV": "The film's valence edge less the substrate's.", "conduction_offset_eV": "The film's conduction edge less the substrate's.", "work_of_separation_J_per_m2": "The energy to part the interface into two relaxed slabs, with the film still strained.", "shortest_distance_across_A": "The shortest distance between an atom of the substrate and one of the film.", "interface_dipole_eV": "How far joining raises the film's levels against the substrate's, from where a common vacuum level puts them.", "standard_errors": "Rough allowances for tied endings, a field in a slab, charge in r²SCAN's bands or a semimetal's gap on the k-mesh. They aren't statistical, and leave out the method's own error."}, "search": ["the learned potential PET-MAD, with D3's dispersion, relaxed 32 placings, and has a work of separation of 1.02 J/m² for this one", "Ba₃GeO ends, before relaxing and in one cell of its face, in O, Ba₂ at 0.4 Å, Ba₂Ge₂ at 2.7 Å (the cut goes through a plane of O₂, and leaves it partly filled, with O)", "CdO ends, before relaxing and in one cell of its face, in CdO, CdO at 2.4 Å"], "other_endings": [], "bonding": "shortest distance across 2.24 Å (Cd–O, the film's atom first); contacts within 1.17 times their covalent radii and 0.7 Å of both atoms' shortest: Cd–O 1.8 per nm² at 2.24 Å, O–Ba 3.5 per nm² at 2.55–2.58 Å", "structure": {"cell_A": [[7.507, 0.0, 0.0], [0.0, 7.586, 0.0], [0.0, 0.0, 64.0]], "symbols": "O Ba Ba Ba Ba Ge Ge Ba Ba O O Ba Ba Ba Ba Ge Ge Ba Ba O O Ba Ba Ba Ba Ge Ge Ba Ba O O Ba Ba Ba Ba Ge Ge Ba Ba O O Ba Ba Ba Ba Ge Ge Ba Ba O Cd O Cd O Cd O Cd O Cd O Cd O Cd O Cd O Cd O Cd O Cd O Cd O Cd O Cd O Cd O Cd O Cd O Cd O Cd O Cd O Cd O Cd O Cd O Cd O Cd O Cd O Cd O Cd O Cd O Cd O Cd O Cd O Cd O Cd O Cd O Cd O Cd O Cd O Cd O Cd O Cd O Cd O Cd O Cd O Cd O Cd O Cd O Cd O Cd O Cd O", "substrate_atoms": 50, "positions_from_the_learned_potential_A": [[4.15, 3.68, 7.33], [5.69, 5.38, 7.5], [5.2, 1.67, 7.4], [0.66, 0.15, 9.65], [2.91, 3.92, 9.47], [7.21, 3.42, 9.63], [3.86, 7.31, 9.73], [5.33, 1.65, 11.89], [5.84, 5.4, 11.86], [0.06, 7.57, 12.22], [3.68, 3.78, 12.31], [2.14, 5.96, 12.71], [1.61, 2.16, 12.71], [6.97, 7.48, 14.98], [4.3, 3.69, 14.98], [0.07, 4.03, 14.98], [3.68, 0.24, 14.98], [1.61, 2.16, 17.25], [2.14, 5.96, 17.25], [3.75, 3.79, 17.65], [0.0, 0.0, 17.65], [5.9, 5.42, 18.06], [5.36, 1.63, 18.06], [0.54, 0.11, 20.33], [3.21, 3.9, 20.33], [7.44, 3.56, 20.33], [3.82, 7.35, 20.33], [5.36, 1.63, 22.6], [5.9, 5.42, 22.6], [0.0, 0.0, 23.0], [3.75, 3.79, 23.0], [2.14, 5.96, 23.41], [1.61, 2.16, 23.41], [6.97, 7.48, 25.68], [4.3, 3.69, 25.68], [0.07, 4.03, 25.68], [3.68, 0.24, 25.68], [1.61, 2.16, 27.95], [2.14, 5.96, 27.95], [3.72, 3.79, 28.27], [0.04, 7.58, 28.4], [5.84, 5.42, 28.78], [5.33, 1.66, 28.76], [0.66, 0.21, 31.05], [2.94, 4.03, 31.29], [7.32, 3.41, 30.86], [3.78, 7.28, 30.8], [5.06, 1.5, 33.25], [5.99, 5.25, 33.2], [4.15, 3.71, 33.42], [0.13, 0.13, 56.65], [0.88, 5.44, 56.67], [0.88, 5.44, 54.36], [0.13, 0.13, 54.35], [0.13, 0.13, 52.05], [0.88, 5.44, 52.05], [0.88, 5.44, 49.73], [0.13, 0.13, 49.73], [0.13, 0.13, 47.4], [0.88, 5.44, 47.4], [0.88, 5.44, 45.08], [0.13, 0.13, 45.08], [0.13, 0.13, 42.75], [0.88, 5.44, 42.75], [0.88, 5.44, 40.42], [0.13, 0.13, 40.42], [0.13, 0.12, 38.15], [0.86, 5.46, 38.08], [0.96, 5.46, 35.84], [0.03, 0.12, 35.49], [1.63, 3.16, 56.65], [2.38, 0.88, 56.67], [2.38, 0.89, 54.36], [1.63, 3.16, 54.35], [1.63, 3.16, 52.05], [2.38, 0.88, 52.05], [2.38, 0.88, 49.73], [1.63, 3.16, 49.73], [1.63, 3.16, 47.4], [2.38, 0.88, 47.4], [2.38, 0.88, 45.08], [1.63, 3.16, 45.08], [1.63, 3.16, 42.75], [2.38, 0.88, 42.75], [2.38, 0.88, 40.42], [1.63, 3.16, 40.42], [1.66, 3.17, 38.14], [2.36, 0.87, 38.08], [2.31, 0.87, 35.81], [1.61, 3.09, 35.82], [4.64, 1.65, 56.65], [5.38, 6.95, 56.67], [5.38, 6.96, 54.36], [4.63, 1.64, 54.35], [4.63, 1.64, 52.05], [5.39, 6.95, 52.05], [5.39, 6.95, 49.73], [4.63, 1.64, 49.73], [4.63, 1.64, 47.4], [5.39, 6.95, 47.4], [5.39, 6.95, 45.08], [4.63, 1.64, 45.08], [4.63, 1.64, 42.75], [5.39, 6.95, 42.75], [5.39, 6.95, 40.42], [4.63, 1.64, 40.42], [4.61, 1.67, 38.13], [5.41, 6.95, 38.15], [5.37, 6.95, 35.97], [4.66, 1.56, 35.76], [6.14, 4.68, 56.65], [6.88, 2.4, 56.67], [6.89, 2.4, 54.36], [6.14, 4.68, 54.35], [6.14, 4.68, 52.05], [6.89, 2.4, 52.05], [6.89, 2.4, 49.73], [6.14, 4.68, 49.73], [6.14, 4.68, 47.4], [6.89, 2.4, 47.4], [6.89, 2.4, 45.08], [6.14, 4.68, 45.08], [6.14, 4.68, 42.75], [6.89, 2.4, 42.75], [6.89, 2.4, 40.42], [6.14, 4.68, 40.42], [6.14, 4.66, 38.13], [6.88, 2.38, 38.1], [6.96, 2.41, 35.89], [6.29, 4.72, 35.68], [3.13, 6.2, 56.65], [3.88, 3.92, 56.67], [3.88, 3.92, 54.36], [3.13, 6.19, 54.35], [3.13, 6.2, 52.05], [3.88, 3.92, 52.05], [3.88, 3.92, 49.73], [3.13, 6.2, 49.73], [3.13, 6.2, 47.4], [3.88, 3.92, 47.4], [3.88, 3.92, 45.08], [3.13, 6.2, 45.08], [3.13, 6.2, 42.75], [3.88, 3.92, 42.75], [3.88, 3.92, 40.42], [3.13, 6.2, 40.42], [3.13, 6.19, 38.14], [3.92, 3.94, 37.96], [3.77, 3.91, 35.65], [3.11, 6.27, 35.76]], "relaxed_positions_A": [[4.15, 3.68, 7.33], [5.69, 5.38, 7.5], [5.2, 1.67, 7.4], [0.66, 0.15, 9.65], [2.91, 3.92, 9.47], [7.21, 3.42, 9.63], [3.86, 7.31, 9.73], [5.33, 1.65, 11.89], [5.84, 5.4, 11.86], [0.06, 7.57, 12.22], [3.68, 3.78, 12.31], [2.14, 5.96, 12.71], [1.61, 2.16, 12.71], [6.97, 7.48, 14.98], [4.3, 3.69, 14.98], [0.07, 4.03, 14.98], [3.68, 0.24, 14.98], [1.61, 2.16, 17.25], [2.14, 5.96, 17.25], [3.75, 3.79, 17.65], [0.0, 0.0, 17.65], [5.9, 5.42, 18.06], [5.36, 1.63, 18.06], [0.54, 0.11, 20.33], [3.21, 3.9, 20.33], [7.44, 3.56, 20.33], [3.82, 7.35, 20.33], [5.36, 1.63, 22.6], [5.9, 5.42, 22.6], [0.0, 0.0, 23.0], [3.75, 3.79, 23.0], [2.14, 5.96, 23.41], [1.61, 2.16, 23.41], [6.97, 7.48, 25.68], [4.3, 3.69, 25.68], [0.07, 4.03, 25.68], [3.68, 0.24, 25.68], [1.61, 2.16, 27.95], [2.14, 5.96, 27.95], [3.71, 3.81, 28.3], [0.04, 7.59, 28.42], [5.82, 5.47, 28.76], [5.34, 1.7, 28.73], [0.61, 0.17, 31.02], [2.96, 4.01, 31.25], [7.29, 3.44, 30.87], [3.79, 7.32, 30.79], [5.07, 1.53, 33.23], [5.97, 5.27, 33.2], [4.14, 3.74, 33.42], [0.14, 0.12, 56.64], [0.89, 5.43, 56.66], [0.89, 5.43, 54.35], [0.14, 0.12, 54.34], [0.14, 0.12, 52.04], [0.89, 5.43, 52.04], [0.89, 5.43, 49.72], [0.14, 0.12, 49.72], [0.14, 0.12, 47.39], [0.89, 5.43, 47.39], [0.89, 5.43, 45.07], [0.14, 0.12, 45.07], [0.14, 0.12, 42.74], [0.89, 5.43, 42.74], [0.89, 5.43, 40.41], [0.14, 0.12, 40.41], [0.15, 0.12, 38.11], [0.87, 5.44, 38.1], [0.97, 5.45, 35.83], [0.05, 0.11, 35.62], [1.64, 3.16, 56.64], [2.39, 0.88, 56.66], [2.39, 0.88, 54.35], [1.64, 3.15, 54.34], [1.64, 3.15, 52.04], [2.39, 0.88, 52.04], [2.39, 0.88, 49.72], [1.64, 3.15, 49.72], [1.64, 3.15, 47.39], [2.39, 0.88, 47.39], [2.39, 0.88, 45.07], [1.64, 3.15, 45.07], [1.64, 3.15, 42.74], [2.39, 0.88, 42.74], [2.39, 0.88, 40.41], [1.64, 3.15, 40.41], [1.67, 3.16, 38.13], [2.38, 0.87, 38.09], [2.33, 0.86, 35.79], [1.62, 3.1, 35.84], [4.65, 1.64, 56.64], [5.39, 6.95, 56.66], [5.4, 6.95, 54.35], [4.65, 1.64, 54.34], [4.65, 1.64, 52.04], [5.4, 6.95, 52.04], [5.4, 6.95, 49.72], [4.65, 1.64, 49.72], [4.65, 1.64, 47.39], [5.4, 6.95, 47.39], [5.4, 6.95, 45.07], [4.65, 1.64, 45.07], [4.65, 1.64, 42.74], [5.4, 6.95, 42.74], [5.4, 6.95, 40.41], [4.65, 1.64, 40.41], [4.62, 1.67, 38.1], [5.42, 6.95, 38.16], [5.37, 6.94, 35.97], [4.68, 1.56, 35.75], [6.15, 4.67, 56.64], [6.9, 2.4, 56.66], [6.9, 2.4, 54.35], [6.15, 4.67, 54.34], [6.15, 4.67, 52.04], [6.9, 2.4, 52.04], [6.9, 2.4, 49.72], [6.15, 4.67, 49.72], [6.15, 4.67, 47.39], [6.9, 2.4, 47.39], [6.9, 2.4, 45.07], [6.15, 4.67, 45.07], [6.15, 4.67, 42.74], [6.9, 2.4, 42.74], [6.9, 2.4, 40.41], [6.15, 4.67, 40.41], [6.15, 4.65, 38.1], [6.88, 2.38, 38.11], [6.97, 2.42, 35.87], [6.29, 4.71, 35.69], [3.14, 6.19, 56.64], [3.89, 3.91, 56.66], [3.89, 3.92, 54.35], [3.14, 6.19, 54.34], [3.14, 6.19, 52.04], [3.89, 3.91, 52.04], [3.89, 3.91, 49.72], [3.14, 6.19, 49.72], [3.14, 6.19, 47.39], [3.89, 3.91, 47.39], [3.89, 3.91, 45.07], [3.14, 6.19, 45.07], [3.14, 6.19, 42.74], [3.89, 3.91, 42.74], [3.89, 3.91, 40.41], [3.14, 6.19, 40.41], [3.14, 6.18, 38.12], [3.93, 3.93, 37.99], [3.78, 3.92, 35.63], [3.14, 6.25, 35.8]], "largest_force_eV_per_A": 0.022}, "notes_on_the_results": {"warnings": ["Ba₃GeO's bare levels, and so the dipole, are those of its partly filled plane, and may be far from a real surface's. So may the line-up, where the crystals hardly bond.", "The slab of CdO carries a field, by which its levels are put 0.38 eV lower at the interface than in its middle. The values are less sure for that.", "r²SCAN all but closes CdO's gap, so its edges are less sure.", "In r²SCAN's narrower gaps the two crystals' bands overlap, so charge that passes between them may make the offsets too small."]}, "run_times": ["structure search with the learned potential PET-MAD and D3 (150 atoms): 137 s on 16 vCPUs (Intel Xeon).", "r²SCAN+rVV10 potentials and edges of a bulk crystal in our DFT code, 2 runs (2 to 20 atoms): 6 to 20 s each on 16 vCPUs (AMD EPYC, Intel Xeon).", "HSE06 band edges of a bulk crystal in our DFT code (20 atoms): 7 s on 60 vCPUs (AMD EPYC).", "HSE06 band edges of a bulk crystal in our DFT code (2 atoms): 5 s on 16 vCPUs (AMD EPYC).", "r²SCAN+rVV10 relaxation of a slab in our DFT code, 3 runs (50 to 150 atoms): 32 to 595 s each on 16 vCPUs (AMD EPYC, Intel Xeon).", "r²SCAN+rVV10 single point of a slab in our DFT code, 2 runs (100 to 150 atoms): 110 to 855 s each on 16 vCPUs (Intel Xeon).", "r²SCAN+rVV10 single point of a slab in our DFT code (50 atoms): 228 s on 16 vCPUs (AMD EPYC)."]}